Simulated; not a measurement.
{"material": "Im-3m Ta(110) on C2/c SrSiO₃(11-1)", "family": "metals on semiconductors and insulators", "design": {"substrate": "SrSiO3", "film": "Ta", "fit": 1}, "method": "One abrupt interface between two stoichiometric slabs in vacuum, at 0 K, with the film strained to the substrate. Indices are on the axes of each space group's standard setting. Each crystal was relaxed beforehand in r²SCAN+rVV10 in VASP. The learned potential PET-MAD ranked its faces and endings, and with D3 chose the arrangement, and but for magnetic metals and some other magnets set the film's thinning and inner displacements and each slab's far face, which DFT holds as they are. r²SCAN+rVV10 in our DFT code (PAW, 480 eV, dipole correction) relaxed up to 6 Å on each side of the interface, and the same atoms of each slab alone, for up to three pairs of endings. The values are those of the pair with the highest work of separation less the cost of its two cuts, which is the potential's less what the bare slabs gain in DFT. Band edges are those of the unstrained bulk crystals in HSE06, plus any spin–orbit shift from r²SCAN in VASP, lined up by the atoms' potentials in each slab's middle, and followed to the interface along any field there.", "check_against_measurements": {"summary": "The barriers were compared with published measurements on 249 pairs, whatever face was measured and with a pair's two barriers related by its measured gap, and were 0.45 eV off for electrons and 0.53 for holes (root mean square), with the largest misses on wide gaps. Their differences between two substrates under one metal beat predicting none, though for electrons only narrowly without the gaps of over 5 eV, but those between two metals on one substrate didn't: they were 0.44 eV off against 0.38, though 70% of those measured at 0.2 eV or more had the right sign. The works were compared with those of 62 pairs, mostly from liquid drops on ceramics or glass and then raised by 28% (the median by which the solid metals' calculated surface energies exceed their liquids' measured surface tensions), and were 0.76 J/m² too high on average, most of all on nitrides, SiC and diamond, and their differences were worse than predicting none (1.04 against 0.54 J/m²). The dipole is unchecked. Where two metals' barriers were calculated to differ by 0.65 eV or more, the measured difference was typically a third of that, so a ranking of metals is the calculation's, and may not hold in real contacts. The 25 electron barriers that were calculated at 0.6 eV or less, with 1.5 eV or more for holes, were 0.5 eV too low on average. About a fifth of the library was added after this comparison: most of its magnets, ordered alloys and semimetals, every crystal of over 24 atoms, and those with Pr, Nd or a noble gas. Eleven electron barriers with those metals, seven of them Cr's, were then 0.77 eV off, or 0.43 without Cr on BN, which was 2.2 eV too low. Three more were stopped unfinished.", "properties": {"electron barrier": {"bar": "missed, with an error in a change of substrate of 0.63 eV, against a bar of 0.40 and 1.31 for predicting no change", "least_change_taken_as_resolved": "0.65 eV"}, "hole barrier": {"bar": "missed, with an error in a change of substrate of 0.80 eV, against a bar of 0.40 and 1.71 for predicting no change", "least_change_taken_as_resolved": "0.8 eV"}}, "failed": {"a barrier's change between two metals on one substrate": "an error of 0.44 eV, against a bar of 0.40 and 0.38 for predicting no change", "work of separation": "an error in a change of 1.04 J/m², against a bar of 0.45 and 0.54 for predicting no change"}}, "known_limit": "Against measurements of liquid metals on crystals with a gap, this method's works of separation did worse than predicting no change. They are those of ideal, clean faces, and can be many times the measured ones, above all on diamond, SiC and nitrides.", "warnings": ["Only those faces of SrSiO₃ that have small cells were tried, so it may have one of lower energy.", "Nothing tests how far the two crystals would react in time, or whether this interface could be grown. Other faces, endings or oxygen contents can give very different values."], "caution": "Some of these results are doubtful; see the notes after them.", "substrate": {"formula": "SrSiO3", "space_group": "C2/c", "lattice_lengths_A": [12.29, 7.119, 10.878], "face": "(11-1)", "cells_in_the_ending": 1, "outer_planes_before_relaxing": "O, SiO₂ at 1.2 Å, Sr₂ at 1.6 Å, O₂ at 2.0 Å (the cut goes through a plane of SrSiO₃, and leaves it partly filled, with SrSiO₂)", "on_the_relaxed_bare_face": "each element's outermost atom lies at a depth of 0.0 Å for O, 0.9 Å for Si and 1.5 Å for Sr", "hse06_gap_eV": 6.46, "r2scan_rvv10_gap_without_spin_orbit_coupling_eV": 5.24, "spin_orbit_coupling_included": true, "bare_ionisation_energy_eV": 8.0, "bare_electron_affinity_eV": 1.54}, "film": {"formula": "Ta", "space_group": "Im-3m", "lattice_lengths_A": [3.294, 3.294, 3.294], "face": "(110)", "cells_in_the_ending": 1, "outer_planes_before_relaxing": "Ta, Ta at 2.3 Å", "note": "The lattice lengths are the unstrained crystal's, and the bare levels the strained film's.", "bare_work_function_eV": 4.96}, "fit": "20 cells of Ta(110) on 2 of SrSiO₃(11-1), with [5-53] along [011], in 155.4 Å² and 340 atoms; the film is strained by +2.8% and −1.5% in the plane and −0.4% along its normal", "values": {"electron_barrier_eV": 1.68, "hole_barrier_eV": 4.78, "work_of_separation_J_per_m2": 1.09, "shortest_distance_across_A": 2.04, "interface_dipole_eV": 1.73}, "standard_errors": {}, "definitions": {"electron_barrier_eV": "The substrate's conduction edge less the Fermi level.", "hole_barrier_eV": "The Fermi level less the substrate's valence edge.", "work_of_separation_J_per_m2": "The energy to part the interface into two relaxed slabs, with the film still strained.", "shortest_distance_across_A": "The shortest distance between an atom of the substrate and one of the film.", "interface_dipole_eV": "How far joining raises the film's levels against the substrate's, from where a common vacuum level puts them."}, "search": ["the learned potential PET-MAD, with D3's dispersion, relaxed 32 placings, and has a work of separation of 1.09 J/m² for this one", "SrSiO₃ ends, before relaxing and in one cell of its face, in O, SiO₂ at 1.2 Å, Sr₂ at 1.6 Å, O₂ at 2.0 Å (the cut goes through a plane of SrSiO₃, and leaves it partly filled, with SrSiO₂)"], "other_endings": [], "bonding": "shortest distance across 2.04 Å (Ta–O, the film's atom first); contacts within 1.17 times their covalent radii and 0.7 Å of both atoms' shortest: Ta–O 3.9 per nm² at 2.04–2.28 Å, Ta–Sr 6.4 per nm² at 3.54–4.18 Å", "structure": {"cell_A": [[7.02, 10.942, 0.0], [-7.183, 10.942, 0.0], [0.0, 0.0, 48.0]], "symbols": "O O Si O Sr Sr O O O Si O Si O O Sr Sr O O Si O Si O O O Sr Sr O O Si O O Si O O Sr Sr O O O Si O Si O O Sr Sr O O Si O Si O O O Sr Sr O O Si O O Si O O Sr Sr O O O Si O Si O O Sr Sr O O Si O Si O O O Sr Sr O O Si O O Si O O Sr Sr O O O Si O Si O O Sr Sr O O Si O Si O O O Sr Sr O Si O O O O Si O Sr Sr O O O Si O Si O O Sr Sr O O Si O Si O O O Sr Sr O O Si O O Si O O Sr Sr O O O Si O Si O O Sr Sr O O Si O Si O O O Sr Sr O O Si O O Si O O Sr Sr O O O Si O Si O O Sr Sr O O Si O Si O O O Sr Sr O O Si O O Si O O Sr Sr O O O Si O Si O O Sr Sr O O Si O Si O O O Sr Sr O Si O O Ta Ta Ta Ta Ta Ta Ta Ta Ta Ta Ta Ta Ta Ta Ta Ta Ta Ta Ta Ta Ta Ta Ta Ta Ta Ta Ta Ta Ta Ta Ta Ta Ta Ta Ta Ta Ta Ta Ta Ta Ta Ta Ta Ta Ta Ta Ta Ta Ta Ta Ta Ta Ta Ta Ta Ta Ta Ta Ta Ta Ta Ta Ta Ta Ta Ta Ta Ta Ta Ta Ta Ta Ta Ta Ta Ta Ta Ta Ta Ta Ta Ta Ta Ta Ta Ta Ta Ta Ta Ta Ta Ta Ta Ta Ta Ta Ta Ta Ta Ta", "substrate_atoms": 240, "positions_from_the_learned_potential_A": [[2.87, 5.19, 6.59], [3.14, 7.92, 7.49], [3.39, 6.34, 7.52], [-2.12, 17.2, 7.76], [5.39, 8.81, 8.12], [1.75, 3.68, 8.07], [0.52, 9.97, 8.36], [-0.37, 15.43, 8.73], [2.73, 5.9, 9.04], [-1.17, 16.77, 9.02], [0.78, 1.71, 9.26], [-6.82, 11.12, 9.41], [-0.48, 18.13, 9.53], [-1.4, 11.16, 9.64], [1.84, 8.24, 9.71], [-1.68, 13.74, 10.04], [-2.18, 16.31, 10.28], [4.09, 9.21, 10.3], [3.35, 5.26, 10.43], [-4.13, 14.62, 10.36], [4.75, 10.55, 10.88], [0.93, 10.63, 10.87], [-3.12, 11.82, 11.44], [2.96, 6.24, 11.61], [-5.24, 12.92, 11.79], [-1.79, 18.34, 11.92], [5.78, 10.07, 12.1], [-0.63, 13.9, 12.14], [0.34, 10.01, 12.31], [0.72, 8.47, 12.38], [-0.69, 16.55, 13.17], [-0.31, 15.01, 13.24], [-6.43, 11.09, 13.45], [1.43, 4.02, 13.46], [1.82, 6.66, 13.67], [-1.83, 12.09, 13.77], [4.26, 7.72, 14.06], [-3.98, 13.19, 14.18], [-0.95, 14.44, 14.68], [-4.74, 14.49, 14.7], [4.22, 10.34, 15.11], [3.87, 8.79, 15.17], [-4.04, 15.82, 15.24], [2.21, 8.69, 15.36], [-1.81, 16.8, 15.64], [-5.32, 11.33, 15.64], [1.43, 3.02, 15.92], [0.5, 6.83, 16.04], [-0.31, 13.87, 16.11], [-0.66, 12.32, 16.17], [1.19, 8.16, 16.58], [4.51, 8.21, 16.6], [0.44, 9.46, 17.1], [-0.7, 14.94, 17.22], [5.39, 10.57, 17.51], [1.82, 5.06, 17.61], [2.21, 7.7, 17.82], [-4.22, 11.57, 17.83], [3.87, 7.65, 18.04], [-2.93, 17.05, 18.11], [-4.26, 14.21, 18.87], [-3.88, 12.66, 18.94], [4.21, 8.75, 19.14], [-2.22, 12.62, 19.16], [-1.83, 15.26, 19.37], [1.7, 9.75, 19.46], [0.69, 5.37, 19.75], [6.65, 10.85, 19.88], [-4.52, 12.1, 20.38], [-1.2, 12.15, 20.4], [0.65, 8.0, 20.81], [0.3, 6.44, 20.87], [-0.51, 13.48, 20.94], [-1.44, 17.29, 21.06], [1.8, 3.51, 21.34], [5.31, 8.99, 21.34], [-2.23, 11.62, 21.62], [-3.15, 15.43, 21.73], [-3.88, 11.53, 21.81], [2.87, 9.97, 21.87], [-2.46, 16.76, 22.27], [0.94, 5.87, 22.3], [3.97, 7.12, 22.8], [-4.27, 12.6, 22.92], [1.82, 8.22, 23.21], [-1.83, 13.66, 23.31], [-1.44, 16.3, 23.52], [-0.77, 20.16, 23.53], [0.3, 5.31, 23.74], [0.68, 3.76, 23.81], [-0.72, 11.82, 24.61], [-0.45, 21.25, 24.64], [0.62, 6.39, 24.86], [1.31, 10.22, 24.94], [-5.42, 12.9, 25.02], [-2.01, 18.29, 25.17], [-2.88, 14.0, 25.5], [3.07, 8.46, 25.71], [6.04, 9.73, 26.05], [2.29, 9.76, 26.21], [-3.04, 16.53, 26.78], [-3.34, 14.96, 26.67], [-4.18, 11.12, 26.81], [2.19, 3.9, 26.75], [-1.86, 12.04, 26.92], [1.66, 6.55, 26.98], [1.29, 9.2, 27.43], [0.34, 2.13, 27.38], [-0.54, 20.15, 27.5], [-0.87, 18.59, 27.55], [1.09, 3.43, 27.91], [-2.77, 14.18, 28.07], [0.37, 4.79, 28.31], [6.23, 10.3, 28.57], [-1.7, 16.9, 29.0], [-5.8, 11.31, 29.07], [-5.12, 13.73, 29.11], [-3.59, 14.13, 29.5], [-3.04, 12.98, 30.49], [-3.53, 15.63, 30.06], [2.78, 16.13, 6.59], [-3.96, 7.92, 7.49], [-3.71, 6.34, 7.52], [-2.04, 6.26, 7.76], [-1.71, 8.81, 8.12], [1.67, 14.62, 8.07], [0.43, 20.91, 8.36], [-0.29, 4.49, 8.73], [2.64, 16.84, 9.04], [-1.09, 5.82, 9.02], [0.7, 12.65, 9.26], [0.28, 11.12, 9.41], [-0.4, 7.19, 9.53], [5.7, 11.16, 9.64], [-5.26, 8.24, 9.71], [-1.59, 2.8, 10.04], [-2.1, 5.37, 10.28], [-3.01, 9.21, 10.3], [3.27, 16.2, 10.43], [2.97, 14.62, 10.36], [-2.35, 10.55, 10.88], [-6.17, 10.63, 10.87], [3.98, 11.82, 11.44], [2.88, 17.18, 11.61], [1.86, 12.92, 11.79], [-1.71, 7.4, 11.92], [-1.32, 10.07, 12.1], [-0.55, 2.96, 12.14], [0.26, 20.95, 12.31], [0.64, 19.41, 12.38], [-0.61, 5.61, 13.17], [-0.23, 4.06, 13.24], [0.67, 11.09, 13.45], [1.35, 14.96, 13.46], [1.74, 17.6, 13.67], [5.27, 12.09, 13.77], [-2.85, 7.72, 14.06], [3.12, 13.19, 14.18], [-0.87, 3.5, 14.68], [2.36, 14.49, 14.7], [-2.89, 10.34, 15.11], [-3.23, 8.79, 15.17], [3.06, 15.82, 15.24], [-4.89, 8.69, 15.36], [-1.73, 5.86, 15.64], [1.78, 11.33, 15.64], [1.34, 13.97, 15.92], [0.42, 17.78, 16.04], [-0.23, 2.93, 16.11], [-0.58, 1.38, 16.17], [1.11, 19.11, 16.58], [-2.6, 8.21, 16.6], [0.35, 20.41, 17.1], [-0.62, 4.0, 17.22], [-1.71, 10.57, 17.51], [1.74, 16.0, 17.61], [-4.89, 7.7, 17.82], [2.88, 11.57, 17.83], [-3.23, 7.65, 18.04], [-2.85, 6.1, 18.11], [2.84, 14.21, 18.87], [3.22, 12.66, 18.94], [-2.9, 8.75, 19.14], [4.88, 12.62, 19.16], [-1.75, 4.31, 19.37], [-5.4, 9.75, 19.46], [0.61, 16.31, 19.75], [-0.45, 10.85, 19.88], [2.58, 12.1, 20.38], [5.9, 12.15, 20.4], [0.57, 18.94, 20.81], [0.22, 17.39, 20.87], [-0.43, 2.54, 20.94], [-1.35, 6.35, 21.06], [1.72, 14.46, 21.34], [-1.79, 8.99, 21.34], [4.88, 11.62, 21.62], [3.95, 15.43, 21.73], [3.22, 11.53, 21.81], [-4.23, 9.97, 21.87], [-2.37, 5.82, 22.27], [0.86, 16.81, 22.3], [-3.13, 7.12, 22.8], [2.83, 12.6, 22.92], [-5.28, 8.22, 23.21], [-1.75, 2.71, 23.31], [-1.36, 5.35, 23.52], [-0.68, 9.22, 23.53], [0.22, 16.25, 23.74], [0.6, 14.7, 23.81], [6.36, 11.85, 24.6], [-0.34, 10.28, 24.66], [0.53, 17.36, 24.84], [-5.82, 10.25, 24.94], [1.69, 12.89, 25.02], [-1.92, 7.38, 25.17], [4.22, 14.04, 25.54], [-4.06, 8.5, 25.71], [-0.99, 9.67, 26.07], [-4.84, 9.8, 26.21], [-2.99, 5.69, 26.71], [3.73, 15.07, 26.64], [2.93, 11.11, 26.79], [2.08, 14.93, 26.69], [5.18, 12.09, 27.0], [1.54, 17.56, 26.94], [-5.88, 9.25, 27.41], [0.32, 13.08, 27.32], [-0.38, 9.19, 27.56], [-0.74, 7.64, 27.67], [0.94, 14.46, 27.82], [4.27, 14.46, 28.12], [0.14, 15.78, 28.1], [-0.74, 10.36, 28.56], [-1.59, 5.87, 29.02], [1.46, 11.41, 29.02], [1.87, 14.0, 29.12], [3.45, 14.11, 29.49], [3.92, 12.65, 29.96], [3.68, 15.35, 30.52], [-5.56, 10.04, 41.41], [-6.46, 11.41, 39.21], [-5.57, 10.04, 36.86], [-6.46, 11.41, 34.53], [-5.53, 10.02, 32.37], [-4.51, 12.78, 41.41], [1.77, 3.2, 39.21], [-4.52, 12.78, 36.86], [1.76, 3.22, 34.5], [-4.49, 12.76, 32.28], [-3.47, 15.51, 41.41], [2.81, 5.94, 39.21], [-3.48, 15.51, 36.86], [2.8, 5.96, 34.54], [-3.5, 15.76, 32.08], [-2.42, 18.25, 41.41], [3.86, 8.67, 39.21], [-2.43, 18.25, 36.86], [3.85, 8.68, 34.55], [-2.4, 18.34, 32.36], [5.8, 10.04, 41.41], [4.9, 11.41, 39.21], [5.8, 10.04, 36.86], [4.92, 11.38, 34.51], [5.82, 10.07, 32.22], [-0.17, 1.84, 41.41], [-1.07, 3.2, 39.21], [-0.18, 1.83, 36.86], [-1.07, 3.18, 34.53], [-0.15, 1.84, 32.36], [0.87, 4.57, 41.41], [-0.03, 5.94, 39.21], [0.87, 4.57, 36.86], [-0.03, 5.92, 34.52], [0.82, 4.6, 32.3], [1.92, 7.31, 41.41], [1.02, 8.67, 39.21], [1.91, 7.3, 36.86], [1.0, 8.69, 34.52], [1.91, 7.3, 32.34], [2.96, 10.04, 41.41], [2.06, 11.41, 39.21], [2.95, 10.04, 36.86], [2.07, 11.41, 34.52], [2.94, 9.97, 32.35], [4.01, 12.78, 41.41], [3.11, 14.14, 39.21], [4.0, 12.78, 36.86], [3.11, 14.14, 34.43], [4.04, 12.53, 31.99], [-1.97, 4.57, 41.41], [-2.87, 5.94, 39.21], [-1.98, 4.57, 36.86], [-2.88, 5.92, 34.51], [-1.96, 4.53, 32.29], [-0.92, 7.31, 41.41], [-1.82, 8.67, 39.21], [-0.93, 7.3, 36.86], [-1.83, 8.67, 34.53], [-0.95, 7.28, 32.34], [0.12, 10.04, 41.41], [-0.78, 11.41, 39.21], [0.11, 10.04, 36.86], [-0.77, 11.41, 34.5], [0.11, 10.09, 32.27], [1.17, 12.78, 41.41], [0.27, 14.14, 39.21], [1.16, 12.78, 36.86], [0.27, 14.14, 34.53], [1.15, 12.8, 32.38], [2.21, 15.51, 41.41], [1.31, 16.88, 39.21], [2.2, 15.51, 36.86], [1.31, 16.87, 34.51], [2.23, 15.6, 32.17], [-3.76, 7.31, 41.41], [-4.67, 8.67, 39.21], [-3.77, 7.3, 36.86], [-4.66, 8.67, 34.55], [-3.77, 7.37, 32.34], [-2.72, 10.04, 41.41], [-3.62, 11.41, 39.21], [-2.73, 10.04, 36.86], [-3.61, 11.42, 34.5], [-2.71, 9.98, 32.33], [-1.67, 12.78, 41.41], [-2.58, 14.14, 39.21], [-1.68, 12.78, 36.86], [-2.57, 14.14, 34.43], [-1.68, 12.73, 32.12], [-0.63, 15.51, 41.41], [-1.53, 16.88, 39.21], [-0.64, 15.51, 36.86], [-1.53, 16.89, 34.53], [-0.61, 15.5, 32.39], [0.42, 18.25, 41.41], [-0.49, 19.62, 39.21], [0.41, 18.25, 36.86], [-0.49, 19.63, 34.5], [0.44, 18.2, 32.29]], "relaxed_positions_A": [[2.87, 5.19, 6.59], [3.14, 7.92, 7.49], [3.39, 6.34, 7.52], [-2.12, 17.2, 7.76], [5.39, 8.81, 8.12], [1.75, 3.68, 8.07], [0.52, 9.97, 8.36], [-0.37, 15.43, 8.73], [2.73, 5.9, 9.04], [-1.17, 16.77, 9.02], [0.78, 1.71, 9.26], [-6.82, 11.12, 9.41], [-0.48, 18.13, 9.53], [-1.4, 11.16, 9.64], [1.84, 8.24, 9.71], [-1.68, 13.74, 10.04], [-2.18, 16.31, 10.28], [4.09, 9.21, 10.3], [3.35, 5.26, 10.43], [-4.13, 14.62, 10.36], [4.75, 10.55, 10.88], [0.93, 10.63, 10.87], [-3.12, 11.82, 11.44], [2.96, 6.24, 11.61], [-5.24, 12.92, 11.79], [-1.79, 18.34, 11.92], [5.78, 10.07, 12.1], [-0.63, 13.9, 12.14], [0.34, 10.01, 12.31], [0.72, 8.47, 12.38], [-0.69, 16.55, 13.17], [-0.31, 15.01, 13.24], [-6.43, 11.09, 13.45], [1.43, 4.02, 13.46], [1.82, 6.66, 13.67], [-1.83, 12.09, 13.77], [4.26, 7.72, 14.06], [-3.98, 13.19, 14.18], [-0.95, 14.44, 14.68], [-4.74, 14.49, 14.7], [4.22, 10.34, 15.11], [3.87, 8.79, 15.17], [-4.04, 15.82, 15.24], [2.21, 8.69, 15.36], [-1.81, 16.8, 15.64], [-5.32, 11.33, 15.64], [1.43, 3.02, 15.92], [0.5, 6.83, 16.04], [-0.31, 13.87, 16.11], [-0.66, 12.32, 16.17], [1.19, 8.16, 16.58], [4.51, 8.21, 16.6], [0.44, 9.46, 17.1], [-0.7, 14.94, 17.22], [5.39, 10.57, 17.51], [1.82, 5.06, 17.61], [2.21, 7.7, 17.82], [-4.22, 11.57, 17.83], [3.87, 7.65, 18.04], [-2.93, 17.05, 18.11], [-4.26, 14.21, 18.87], [-3.88, 12.66, 18.94], [4.21, 8.75, 19.14], [-2.22, 12.62, 19.16], [-1.83, 15.26, 19.37], [1.7, 9.75, 19.46], [0.69, 5.37, 19.75], [6.65, 10.85, 19.88], [-4.52, 12.1, 20.38], [-1.2, 12.15, 20.4], [0.65, 8.0, 20.81], [0.3, 6.44, 20.87], [-0.51, 13.48, 20.94], [-1.44, 17.29, 21.06], [1.8, 3.51, 21.34], [5.31, 8.99, 21.34], [-2.23, 11.62, 21.62], [-3.15, 15.43, 21.73], [-3.88, 11.53, 21.81], [2.87, 9.97, 21.87], [-2.46, 16.76, 22.27], [0.94, 5.87, 22.3], [3.97, 7.12, 22.8], [-4.27, 12.6, 22.92], [1.82, 8.22, 23.21], [-1.83, 13.66, 23.31], [-1.44, 16.3, 23.52], [-0.77, 20.16, 23.53], [0.3, 5.31, 23.74], [0.68, 3.76, 23.81], [-0.73, 11.84, 24.56], [-0.45, 21.27, 24.63], [0.64, 6.4, 24.85], [1.32, 10.25, 24.89], [-5.42, 12.9, 25.06], [-1.99, 18.3, 25.22], [-2.86, 14.02, 25.48], [3.08, 8.49, 25.63], [6.05, 9.76, 26.03], [2.31, 9.78, 26.16], [-3.02, 16.54, 26.76], [-3.32, 14.97, 26.66], [-4.14, 11.14, 26.72], [2.2, 3.93, 26.71], [-1.85, 12.05, 26.94], [1.66, 6.58, 27.03], [1.29, 9.22, 27.35], [0.37, 2.13, 27.31], [-0.52, 20.18, 27.49], [-0.86, 18.63, 27.53], [1.08, 3.45, 27.86], [-2.79, 14.18, 28.06], [0.31, 4.79, 28.19], [6.29, 10.37, 28.52], [-1.69, 16.98, 29.02], [-5.74, 11.31, 29.03], [-5.15, 13.79, 29.08], [-3.61, 14.14, 29.5], [-3.11, 12.99, 30.51], [-3.47, 15.62, 30.08], [2.78, 16.13, 6.59], [-3.96, 7.92, 7.49], [-3.71, 6.34, 7.52], [-2.04, 6.26, 7.76], [-1.71, 8.81, 8.12], [1.67, 14.62, 8.07], [0.43, 20.91, 8.36], [-0.29, 4.49, 8.73], [2.64, 16.84, 9.04], [-1.09, 5.82, 9.02], [0.7, 12.65, 9.26], [0.28, 11.12, 9.41], [-0.4, 7.19, 9.53], [5.7, 11.16, 9.64], [-5.26, 8.24, 9.71], [-1.59, 2.8, 10.04], [-2.1, 5.37, 10.28], [-3.01, 9.21, 10.3], [3.27, 16.2, 10.43], [2.97, 14.62, 10.36], [-2.35, 10.55, 10.88], [-6.17, 10.63, 10.87], [3.98, 11.82, 11.44], [2.88, 17.18, 11.61], [1.86, 12.92, 11.79], [-1.71, 7.4, 11.92], [-1.32, 10.07, 12.1], [-0.55, 2.96, 12.14], [0.26, 20.95, 12.31], [0.64, 19.41, 12.38], [-0.61, 5.61, 13.17], [-0.23, 4.06, 13.24], [0.67, 11.09, 13.45], [1.35, 14.96, 13.46], [1.74, 17.6, 13.67], [5.27, 12.09, 13.77], [-2.85, 7.72, 14.06], [3.12, 13.19, 14.18], [-0.87, 3.5, 14.68], [2.36, 14.49, 14.7], [-2.89, 10.34, 15.11], [-3.23, 8.79, 15.17], [3.06, 15.82, 15.24], [-4.89, 8.69, 15.36], [-1.73, 5.86, 15.64], [1.78, 11.33, 15.64], [1.34, 13.97, 15.92], [0.42, 17.78, 16.04], [-0.23, 2.93, 16.11], [-0.58, 1.38, 16.17], [1.11, 19.11, 16.58], [-2.6, 8.21, 16.6], [0.35, 20.41, 17.1], [-0.62, 4.0, 17.22], [-1.71, 10.57, 17.51], [1.74, 16.0, 17.61], [-4.89, 7.7, 17.82], [2.88, 11.57, 17.83], [-3.23, 7.65, 18.04], [-2.85, 6.1, 18.11], [2.84, 14.21, 18.87], [3.22, 12.66, 18.94], [-2.9, 8.75, 19.14], [4.88, 12.62, 19.16], [-1.75, 4.31, 19.37], [-5.4, 9.75, 19.46], [0.61, 16.31, 19.75], [-0.45, 10.85, 19.88], [2.58, 12.1, 20.38], [5.9, 12.15, 20.4], [0.57, 18.94, 20.81], [0.22, 17.39, 20.87], [-0.43, 2.54, 20.94], [-1.35, 6.35, 21.06], [1.72, 14.46, 21.34], [-1.79, 8.99, 21.34], [4.88, 11.62, 21.62], [3.95, 15.43, 21.73], [3.22, 11.53, 21.81], [-4.23, 9.97, 21.87], [-2.37, 5.82, 22.27], [0.86, 16.81, 22.3], [-3.13, 7.12, 22.8], [2.83, 12.6, 22.92], [-5.28, 8.22, 23.21], [-1.75, 2.71, 23.31], [-1.36, 5.35, 23.52], [-0.68, 9.22, 23.53], [0.22, 16.25, 23.74], [0.6, 14.7, 23.81], [6.36, 11.87, 24.53], [-0.34, 10.3, 24.64], [0.55, 17.36, 24.84], [-5.81, 10.28, 24.89], [1.69, 12.9, 25.06], [-1.91, 7.39, 25.21], [4.21, 14.05, 25.52], [-4.05, 8.51, 25.62], [-0.99, 9.7, 26.05], [-4.82, 9.81, 26.15], [-2.99, 5.71, 26.67], [3.72, 15.08, 26.62], [2.96, 11.13, 26.72], [2.07, 14.95, 26.67], [5.19, 12.12, 27.06], [1.54, 17.58, 27.0], [-5.86, 9.27, 27.34], [0.32, 13.09, 27.28], [-0.38, 9.21, 27.53], [-0.75, 7.66, 27.6], [0.92, 14.47, 27.81], [4.26, 14.47, 28.1], [0.1, 15.79, 28.06], [-0.74, 10.38, 28.52], [-1.62, 5.91, 29.0], [1.46, 11.38, 29.01], [1.85, 14.01, 29.1], [3.43, 14.12, 29.48], [3.87, 12.65, 29.95], [3.69, 15.32, 30.53], [-5.55, 10.07, 41.37], [-6.45, 11.44, 39.17], [-5.56, 10.07, 36.82], [-6.45, 11.44, 34.53], [-5.57, 10.05, 32.32], [-4.5, 12.81, 41.37], [1.78, 3.23, 39.17], [-4.51, 12.81, 36.82], [1.76, 3.23, 34.49], [-4.54, 12.71, 32.27], [-3.46, 15.54, 41.37], [2.82, 5.97, 39.17], [-3.47, 15.54, 36.82], [2.81, 5.99, 34.55], [-3.51, 15.81, 32.12], [-2.41, 18.28, 41.37], [3.87, 8.7, 39.17], [-2.42, 18.28, 36.82], [3.86, 8.71, 34.55], [-2.38, 18.33, 32.35], [5.82, 10.07, 41.37], [4.91, 11.44, 39.17], [5.81, 10.07, 36.82], [4.91, 11.42, 34.53], [5.78, 10.09, 32.25], [-0.16, 1.87, 41.37], [-1.06, 3.23, 39.17], [-0.17, 1.86, 36.82], [-1.05, 3.23, 34.51], [-0.12, 1.86, 32.32], [0.89, 4.6, 41.37], [-0.02, 5.97, 39.17], [0.88, 4.6, 36.82], [-0.03, 5.96, 34.51], [0.81, 4.62, 32.27], [1.93, 7.34, 41.37], [1.03, 8.7, 39.17], [1.92, 7.33, 36.82], [1.02, 8.71, 34.49], [1.95, 7.33, 32.29], [2.98, 10.07, 41.37], [2.07, 11.44, 39.17], [2.97, 10.07, 36.82], [2.07, 11.44, 34.51], [2.91, 10.01, 32.29], [4.02, 12.81, 41.37], [3.12, 14.18, 39.17], [4.01, 12.81, 36.82], [3.13, 14.16, 34.41], [4.06, 12.5, 32.01], [-1.95, 4.6, 41.37], [-2.86, 5.97, 39.17], [-1.96, 4.6, 36.82], [-2.85, 5.97, 34.51], [-1.93, 4.64, 32.26], [-0.91, 7.34, 41.37], [-1.81, 8.7, 39.17], [-0.92, 7.33, 36.82], [-1.82, 8.71, 34.52], [-0.92, 7.33, 32.3], [0.14, 10.07, 41.37], [-0.77, 11.44, 39.17], [0.13, 10.07, 36.82], [-0.77, 11.46, 34.5], [0.09, 10.12, 32.27], [1.18, 12.81, 41.37], [0.28, 14.18, 39.17], [1.17, 12.81, 36.82], [0.28, 14.17, 34.5], [1.14, 12.79, 32.33], [2.22, 15.54, 41.37], [1.32, 16.91, 39.17], [2.22, 15.54, 36.82], [1.32, 16.9, 34.51], [2.22, 15.64, 32.18], [-3.75, 7.34, 41.37], [-4.65, 8.7, 39.17], [-3.76, 7.33, 36.82], [-4.65, 8.69, 34.53], [-3.73, 7.39, 32.28], [-2.71, 10.07, 41.37], [-3.61, 11.44, 39.17], [-2.72, 10.07, 36.82], [-3.62, 11.43, 34.5], [-2.76, 10.0, 32.27], [-1.66, 12.81, 41.37], [-2.56, 14.18, 39.17], [-1.67, 12.81, 36.82], [-2.57, 14.18, 34.42], [-1.66, 12.77, 32.15], [-0.62, 15.54, 41.37], [-1.52, 16.91, 39.17], [-0.63, 15.54, 36.82], [-1.53, 16.91, 34.53], [-0.6, 15.56, 32.34], [0.43, 18.28, 41.37], [-0.47, 19.65, 39.17], [0.42, 18.28, 36.82], [-0.48, 19.65, 34.49], [0.44, 18.25, 32.26]], "largest_force_eV_per_A": 0.036}, "notes_on_the_results": {"warnings": ["SrSiO₃'s bare levels, and so the dipole, are those of its partly filled plane, and may be far from a real surface's. So may the line-up, where the crystals hardly bond."]}, "run_times": ["structure search with the learned potential PET-MAD and D3 (340 atoms): 862 s on 16 vCPUs (AMD EPYC).", "r²SCAN+rVV10 potentials and edges of a bulk crystal in our DFT code (30 atoms): 16 s on 16 vCPUs (AMD EPYC).", "HSE06 band edges of a bulk crystal in our DFT code (30 atoms): 9 s on 60 vCPUs (AMD EPYC).", "r²SCAN+rVV10 relaxation of a slab in our DFT code, 3 runs (100 to 340 atoms): 299 to 4,196 s each on 16 vCPUs (Intel Xeon).", "r²SCAN+rVV10 single point of a slab in our DFT code, 3 runs (100 to 340 atoms): 158 to 735 s each on 16 vCPUs (Intel Xeon)."]}